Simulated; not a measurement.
{"formula": "AgSc6S4", "space_group": "Cmcm", "property": "plasma frequency and Fermi velocity", "method": {"name": "r²SCAN", "program": "The DFT code and BoltzTraP2 26.3.1", "known_error": "In our tests on 28 metals, its plasma frequencies missed the measured ones by 13% in the median and were mostly too high, most of all in the magnets Fe and FeSn, at 1.7 and 2.6 times the measured."}, "notes": ["BoltzTraP2 interpolated the bands from 1740 irreducible k-points. The sums over the Fermi surface are at 300 K, without spin–orbit coupling. The plasma frequency is Drude's, unscreened. All electrons are taken to have one mean free path λ, which isn't calculated. Correlations that make electrons heavier are left out."], "structure": {"cell": {"a": 3.666, "b": 12.104, "c": 18.889}, "sites": [["Ag", "4c", 0, 0.1641, 0.25], ["Sc", "4a", 0, 0, 0], ["Sc", "4c", 0, 0.8428, 0.25], ["Sc", "8f", 0, 0.274, 0.0864], ["Sc", "8f", 0, 0.454, 0.6621], ["S", "8f", 0, 0.0891, 0.6228], ["S", "8f", 0, 0.3608, 0.5401]], "relaxed_in": "r²SCAN", "starting_structure": "a guess, made by putting other elements into another crystal's structure, and relaxing or resizing it with learned potentials"}, "values": {"plasma_frequency_eV": 2.64, "rms_fermi_velocity_1e5_m_per_s": 3.04, "resistivity_times_mean_free_path_1e-16_ohm_m2": 23.4, "lowest_plasma_frequency_eV": 1.9, "highest_plasma_frequency_eV": 3.24, "resistivity_times_mean_free_path_along_best_axis_1e-16_ohm_m2": 16.4, "resistivity_times_mean_free_path_along_worst_axis_1e-16_ohm_m2": 35.9}, "ground_state": {"method": "r²SCAN", "program": "dft", "energy_above_hull_meV_per_atom": 0, "magnetic_order": "none"}, "notes_on_the_results": {"notes": ["The plasma frequency is 3.24 eV along a, 2.59 along b and 1.90 along c, with a root mean square of 2.64. On their own k-mesh, these sums have 0.55 states per eV and atom at the Fermi level.", "The resistivity times λ is 16.4 × 10⁻¹⁶ Ω m² along a, 25.4 along b and 35.9 along c, with a harmonic mean of 23.4."]}, "run_times": {"this_property": ["r²SCAN single point with band energies, 10 runs (22 atoms, 216 k-points): from 22 s (bands at 54 k-points) to 1.8 min (bands at 870 k-points) on 16 vCPUs (AMD EPYC), summing to 11 min.", "BoltzTraP2, band interpolation and Boltzmann transport, 5 runs (22 atoms, 11 bands): from 3 s (54 irreducible k-points) to 23 s (1,740 irreducible k-points) on 4 vCPUs (AMD EPYC), summing to 39 s.", "Together these used 2.9 vCPU-hours."]}}